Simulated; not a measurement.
{"material": "perovskite KTaO₃ with 4 Nb for Ta in 8 formula units, with its cations in a quasi-random order, stress-free", "wanted": "its energy against competing phases", "series": ["perovskite KTaO₃ with n times 1 Nb for Ta, with its cations in a quasi-random order, stress-free: the share changes"], "method": "Plane-wave PAW DFT in VASP 6.6.1 (a patched build, r10), at 0 K and without spin, in a neutral periodic cell, K₈Ta₄Nb₄O₂₄. It has a cutoff of 600 eV, mostly the GW potentials, a correction for Pulay stress, and 8 k-points, moved a quarter of a step off Γ. Its cations' order is the one in that cell whose pair correlations are nearest to a random alloy's. The learned potential PET-MAD searched for distortions from 34 shaken starts, and PBEsol relaxed its lowest 3 minima and went on from the lowest. As the cell repeats, its added Nb atoms form an endless network of sites under 4 Å apart. Each functional relaxed the atoms and the lattice itself, and went on downhill wherever a vibration at Γ was unstable, alone or with a strain, whose stiffness was taken from the learned potential. So only distortions with this cell's period were tried. Each other phase has its own search and relaxations, in a cell and on a k-mesh of its own. HSE06's energies are for the r²SCAN+rVV10 structures, as PBEsol's on a fine k-mesh plus the hybrid's change from it on a coarse one.", "definitions": "A formula unit is that of the undoped host, KTaO₃, with its share of any added or missing atoms. Energies have no zero-point or thermal part, and no surfaces. A cell's framework is the bonds of the cations on Ta's sites, up to 1.3 times each one's mean length. The cell counts as its phase while it keeps most of the ideal framework's bonds, gains few others, and keeps roughly its shape, so it may be tilted, distorted, or rebuilt around a dopant. Coordinations are Hoppe's effective ones. Other compounds of these elements, which weren't tried, may lie lower.", "known_errors": ["These energies have no check against measurements for such oxides.", "In four cases, finer k-meshes moved these energies by up to 1.5 meV per formula unit (6% of that difference), and HSE06's by up to 4 meV (1% of that one).", "A doped cell is one arrangement, and not an average over them. So the arrangement, and the cell's shape, can decide the sign of a change, and of a trend with the share.", "The learned potential slightly favours polar forms. Of the first 135 cells that were searched again from another seed, two ended lower, by 1 and 4 meV per formula unit. "], "a_formula_unit_could_split_into": {"perovskite KTaO₃": 0.5, "perovskite KNbO₃": 0.5}, "its energy over the compounds into which it could split, in meV per formula unit": {"r²SCAN+rVV10": 8.7, "PBEsol": 7.0, "LDA": 4.1, "HSE06": 12.0, "methods_agree_on_the_sign": "yes"}, "each_phase_in_r²SCAN+rVV10": {"perovskite": {"space_group": "Cc", "a_b_c_A": [3.992, 3.992, 3.991], "volume_per_formula_unit_A3": 63.62, "mean_bond_A_and_coordination": {"K": [2.821, 11.9], "Ta": [1.99, 5.9], "Nb": [1.977, 5.6]}, "framework's_bonds": {"ideal": 48, "lost": 0, "new": 0}, "largest_shift_from_an_ideal_site_A": 0.14, "HSE06_gap_eV": 3.45}, "perovskite KTaO₃": {"space_group": "Pm-3m", "a_b_c_A": [3.982, 3.982, 3.982], "volume_per_formula_unit_A3": 63.14, "mean_bond_A_and_coordination": {"K": [2.816, 12.0], "Ta": [1.991, 6.0]}, "framework's_bonds": {"ideal": 24, "lost": 0, "new": 0}, "largest_shift_from_an_ideal_site_A": 0.0, "HSE06_gap_eV": 3.58}, "perovskite KNbO₃": {"space_group": "R3m", "a_b_c_A": [4.007, 4.007, 4.006], "volume_per_formula_unit_A3": 64.34, "mean_bond_A_and_coordination": {"K": [2.828, 11.8], "Nb": [1.969, 5.4]}, "framework's_bonds": {"ideal": 24, "lost": 0, "new": 0}, "largest_shift_from_an_ideal_site_A": 0.18, "HSE06_gap_eV": 3.57}}, "run_times": ["a search with the learned potential PET-MAD, 3 runs (20 to 40 atoms): 94 to 228 s each on 16 vCPUs (AMD EPYC, Intel Xeon).", "PBEsol relaxation in VASP, 6 runs (40 atoms): 237 to 1,275 s each on 32 vCPUs (AMD EPYC, Intel Xeon).", "PBEsol forces on displaced atoms in VASP, 7 runs (40 atoms): 1,191 to 1,658 s each on 32 vCPUs (AMD EPYC, Intel Xeon).", "r²SCAN+rVV10 relaxation in VASP, 2 runs (40 atoms): 794 to 1,367 s each on 32 vCPUs (Intel Xeon).", "PBEsol permittivity and Born charges by perturbation theory in VASP, 2 runs (40 atoms): 1,333 to 1,425 s each on 32 vCPUs (AMD EPYC).", "r²SCAN+rVV10 forces on displaced atoms in VASP, 4 runs (40 atoms): 918 to 1,273 s each on 32 vCPUs (AMD EPYC, Intel Xeon).", "r²SCAN+rVV10 relaxation under constant forces in VASP, 7 runs (40 atoms): 836 to 1,798 s each on 32 vCPUs (AMD EPYC, Intel Xeon).", "r²SCAN+rVV10 levels on a fine mesh in VASP (40 atoms): 721 s on 32 vCPUs (Intel Xeon).", "PBEsol relaxation under constant forces in VASP, 2 runs (40 atoms): 492 to 1,058 s each on 32 vCPUs (AMD EPYC).", "PBEsol levels on a fine mesh in VASP, 2 runs (40 atoms): 345 to 507 s each on 32 vCPUs (Intel Xeon).", "LDA relaxation in VASP (40 atoms): 944 s on 32 vCPUs (AMD EPYC).", "LDA forces on displaced atoms in VASP, 3 runs (40 atoms): 817 to 1,093 s each on 32 vCPUs (AMD EPYC).", "LDA permittivity and Born charges by perturbation theory in VASP (40 atoms): 1,225 s on 32 vCPUs (AMD EPYC).", "LDA relaxation under constant forces in VASP, 2 runs (40 atoms): 461 to 856 s each on 32 vCPUs (AMD EPYC).", "LDA levels on a fine mesh in VASP (40 atoms): 801 s on 32 vCPUs (AMD EPYC).", "HSE06 single point in VASP, 3 runs (20 to 40 atoms): 338 to 3,183 s each on 32 vCPUs (AMD EPYC, Intel Xeon).", "dielectric-dependent hybrid single point in VASP (40 atoms): 1,635 s on 32 vCPUs (Intel Xeon).", "PBEsol relaxation in VASP, 8 runs (20 atoms): 113 to 534 s each on 16 vCPUs (AMD EPYC, Intel Xeon).", "PBEsol forces on displaced atoms in VASP, 3 runs (20 atoms): 520 to 854 s each on 16 vCPUs (AMD EPYC).", "r²SCAN+rVV10 relaxation in VASP, 3 runs (20 atoms): 527 to 1,376 s each on 16 vCPUs (AMD EPYC, Intel Xeon).", "PBEsol permittivity and Born charges by perturbation theory in VASP, 3 runs (20 atoms): 509 to 769 s each on 16 vCPUs (AMD EPYC).", "r²SCAN+rVV10 forces on displaced atoms in VASP, 4 runs (20 atoms): 503 to 906 s each on 16 vCPUs (AMD EPYC, Intel Xeon).", "LDA relaxation in VASP, 4 runs (20 atoms): 279 to 500 s each on 16 vCPUs (AMD EPYC, Intel Xeon).", "LDA forces on displaced atoms in VASP, 3 runs (20 atoms): 144 to 559 s each on 16 vCPUs (AMD EPYC).", "PBEsol levels on a fine mesh in VASP, 2 runs (20 atoms): 189 to 246 s each on 16 vCPUs (AMD EPYC).", "r²SCAN+rVV10 relaxation under constant forces in VASP, 2 runs (20 atoms): 735 to 1,046 s each on 16 vCPUs (AMD EPYC).", "PBEsol relaxation under constant forces in VASP, 2 runs (20 atoms): 197 to 232 s each on 16 vCPUs (AMD EPYC).", "LDA permittivity and Born charges by perturbation theory in VASP (20 atoms): 540 s on 16 vCPUs (AMD EPYC).", "LDA relaxation under constant forces in VASP, 2 runs (20 atoms): 206 to 483 s each on 16 vCPUs (AMD EPYC)."]}